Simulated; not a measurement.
{"formula": "BaAg2S2", "space_group": "Pnma", "property": "effective masses", "method": {"name": "r²SCAN without spin–orbit coupling or phonons, as the bare bands' conductivity masses, averaged over each edge's carriers at 300 K", "program": "The DFT code and BoltzTraP2 26.3.1", "known_error": "In our tests against HSE06 with spin–orbit coupling, r²SCAN's mean masses were 8% off for the electrons of 12 semiconductors and 13% off for the holes of nine, which were mostly too light."}, "notes": ["A carrier's mass is the harmonic mean over directions.", "The distance to the next band is the least at one k-point, among the states within 0.1 eV of the edge.", "The remaining notes are on the crystal's structure and ground state.", "r²SCAN puts Cu's and Ag's filled d levels too high, so such a compound's gap is typically 0.6 to 1.1 eV too narrow, and can close."], "caution": "The crystal's structure or ground state is in some doubt; see the notes after the results.", "structure": {"cell": {"a": 10.127, "b": 4.234, "c": 10.954}, "sites": [["Ag", "4c", 0.0586, 0.25, 0.0921], ["Ag", "4c", 0.0719, 0.25, 0.5512], ["Ba", "4c", 0.2519, 0.25, 0.8109], ["S", "4c", 0.3206, 0.25, 0.5205], ["S", "4c", 0.4854, 0.25, 0.1852]], "relaxed_in": "r²SCAN", "starting_structure": "a guess, made by putting other elements into another crystal's structure, and relaxing or resizing it with learned potentials"}, "values": {"electron_mass_mₑ": 0.27, "electron_masses_by_direction_mₑ": {"along b": 0.21, "along c": 0.3, "along a": 0.32}, "electron_density_of_states_mass_mₑ": 0.25, "effective_density_of_conduction_states_at_300_K_per_cm3": 3.2e+18, "conduction_bottom_at": "Γ", "distance_to_the_next_conduction_band_eV": 0.95, "hole_mass_mₑ": 0.71, "hole_masses_by_direction_mₑ": {"along b": 0.32, "along a": 1.6, "along c": 2.1}, "hole_density_of_states_mass_mₑ": 0.95, "effective_density_of_valence_states_at_300_K_per_cm3": 2.3e+19, "valence_top_at": "Γ", "distance_to_the_next_valence_band_eV": 0.15}, "ground_state": {"method": "r²SCAN", "program": "dft", "energy_above_hull_meV_per_atom": 24, "magnetic_order": "none"}, "notes_on_the_results": {"notes": ["The remaining notes are on the crystal's structure and ground state.", "The crystal lies 24 meV per atom above another structure of this formula, one from our own calculations in space group R-3."]}, "run_times": {"this_property": ["r²SCAN single point with band energies, 6 runs (20 atoms, 60 k-points): from 25 s (bands at 32 k-points) to 82 s (bands at 320 k-points) on 16 vCPUs (Intel Xeon), summing to 4.5 min.", "BoltzTraP2, band interpolation and Boltzmann transport (20 atoms, 7 bands, 418 irreducible k-points): 9 s on 4 vCPUs (AMD EPYC).", "Together these used 72 vCPU-minutes."]}}